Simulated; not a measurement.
{"material": "amorphous Si₆₆Y₃₄ oxynitride with 18% N", "family": "silicate, aluminate and oxynitride glasses", "design": {"Al": 0, "Mg": 0, "Sr": 0, "La": 0, "Y": 34, "Sc": 0, "Ta": 0, "Ti": 0, "nitrogen": 18}, "nominal_atomic_percent": {"Si": 24.64, "Y": 12.69, "O": 51.39, "N": 11.28}, "method": "One small cell of this glass, which a learned potential quenched from the melt. r²SCAN in the DFT code relaxed the atoms without spin, in a cell whose volume the potential had set, and HSE06 was run on the result. A gap lies between a cell's highest filled and lowest empty levels at Γ, so tail and defect states count. The formation energy is from the elements' crystals and O₂ and N₂ molecules, with no correction. The quench is many orders of magnitude faster than any real melt's, and the glass has no hydrogen or pores, so a deposited film may be denser or lighter. This composition may crystallise, unmix or lose nitrogen when it is really melted.", "check_against_measurements": "None of these values has been checked against measurements.", "atoms_in_the_cell": {"N": 9, "O": 41, "Si": 19, "Y": 11}, "shows_crystalline_order": false, "formation_energy_ev_per_atom": -2.885, "r2scan_gap_ev": 4.428, "hse06_gap_ev": 5.372, "relaxation": {"converged": true, "steps": 7, "energy_change_ev": -0.14, "largest_force_left_ev_per_angstrom": 0.034}, "structure_from_the_learned_potential": {"cubic_cell_side_angstrom": 10.243, "positions_angstrom": {"N": [[3.562, 0.389, 8.412], [5.445, 9.076, 2.138], [4.99, 1.39, 3.29], [6.802, 7.235, 3.901], [4.966, 1.656, 6.035], [1.654, 9.9, 6.245], [0.764, 6.477, 6.131], [3.136, 9.425, 3.758], [7.982, 2.942, 8.423]], "O": [[3.294, 7.008, 5.319], [6.195, 6.51, 1.478], [8.783, 6.904, 1.381], [4.375, 3.708, 4.494], [2.971, 4.884, 6.991], [9.425, 7.866, 4.437], [7.489, 8.476, 10.076], [8.743, 5.467, 7.291], [4.088, 6.912, 2.923], [2.917, 8.035, 7.757], [8.083, 9.904, 3.881], [0.539, 0.18, 3.9], [6.484, 1.597, 0.886], [9.403, 4.002, 1.384], [1.001, 9.737, 8.715], [9.817, 3.281, 6.354], [7.196, 3.805, 5.957], [1.546, 3.238, 2.483], [9.459, 7.752, 8.102], [4.327, 3.24, 1.355], [3.669, 0.438, 1.171], [1.317, 7.628, 0.373], [5.216, 8.135, 8.967], [0.845, 2.605, 0.029], [8.146, 0.983, 6.427], [1.745, 5.051, 0.863], [6.193, 0.762, 8.241], [6.677, 3.43, 2.771], [2.534, 1.69, 4.604], [0.793, 5.74, 8.781], [9.417, 0.269, 1.549], [8.696, 0.405, 8.902], [9.038, 2.009, 3.548], [7.705, 8.565, 6.168], [9.735, 5.278, 3.975], [4.45, 2.799, 8.44], [1.465, 7.2, 3.531], [5.143, 6.257, 7.427], [7.364, 5.919, 9.503], [2.043, 4.839, 4.553], [3.366, 6.218, 9.533]], "Si": [[2.975, 7.715, 3.895], [5.623, 2.456, 1.987], [1.982, 0.099, 4.694], [0.223, 6.636, 4.487], [0.743, 3.763, 1.178], [5.679, 7.54, 2.693], [4.144, 2.103, 4.642], [7.456, 6.95, 0.463], [4.107, 7.119, 8.381], [4.712, 1.352, 7.67], [4.27, 10.157, 2.614], [8.466, 3.832, 7.044], [2.355, 9.599, 7.782], [1.792, 6.269, 9.971], [7.728, 1.347, 7.956], [10.121, 6.337, 7.582], [7.858, 8.347, 4.561], [9.363, 0.454, 3.153], [2.329, 5.778, 5.872]], "Y": [[2.992, 2.006, 10.043], [7.08, 7.286, 7.875], [5.603, 9.815, 10.222], [7.093, 1.935, 4.705], [3.318, 4.686, 2.736], [4.987, 4.176, 6.763], [9.842, 8.834, 0.041], [8.678, 2.162, 0.286], [9.733, 9.673, 6.964], [0.53, 3.218, 4.475], [7.969, 5.284, 2.735]]}}, "structure_relaxed_by_dft": {"cubic_cell_side_angstrom": 10.243, "positions_angstrom": {"N": [[3.546, 0.391, 8.385], [5.465, 9.075, 2.139], [4.997, 1.393, 3.281], [6.855, 7.23, 3.873], [4.977, 1.698, 6.031], [1.683, 9.835, 6.215], [0.774, 6.442, 6.157], [3.161, 9.436, 3.751], [8.012, 2.907, 8.41]], "O": [[3.297, 7.021, 5.367], [6.178, 6.507, 1.484], [8.763, 6.85, 1.351], [4.36, 3.709, 4.464], [2.955, 4.823, 6.975], [9.427, 7.921, 4.623], [7.478, 8.451, 10.077], [8.715, 5.457, 7.286], [4.091, 6.921, 2.972], [2.879, 8.011, 7.824], [8.089, 9.896, 3.862], [0.538, 0.17, 3.906], [6.505, 1.613, 0.894], [9.408, 3.969, 1.395], [0.971, 9.738, 8.658], [9.83, 3.317, 6.33], [7.203, 3.78, 5.958], [1.57, 3.243, 2.462], [9.437, 7.731, 8.082], [4.355, 3.249, 1.342], [3.706, 0.452, 1.149], [1.293, 7.641, 0.321], [5.185, 8.118, 9.036], [0.87, 2.63, 0.002], [8.191, 0.996, 6.41], [1.708, 5.076, 0.869], [6.209, 0.73, 8.21], [6.682, 3.444, 2.785], [2.535, 1.686, 4.615], [0.764, 5.709, 8.778], [9.432, 0.276, 1.548], [8.684, 0.374, 8.906], [9.044, 2.011, 3.568], [7.589, 8.63, 6.171], [9.741, 5.347, 3.974], [4.52, 2.766, 8.455], [1.449, 7.283, 3.589], [5.112, 6.272, 7.441], [7.307, 5.904, 9.494], [2.058, 4.884, 4.521], [3.342, 6.182, 9.539]], "Si": [[2.987, 7.731, 3.943], [5.642, 2.47, 1.987], [1.989, 0.091, 4.681], [0.224, 6.685, 4.538], [0.75, 3.758, 1.164], [5.693, 7.538, 2.697], [4.148, 2.11, 4.635], [7.431, 6.923, 0.446], [4.092, 7.114, 8.421], [4.731, 1.329, 7.654], [4.289, 10.161, 2.601], [8.474, 3.819, 7.04], [2.35, 9.58, 7.776], [1.761, 6.27, 9.951], [7.747, 1.313, 7.936], [10.095, 6.31, 7.586], [7.836, 8.369, 4.596], [9.366, 0.468, 3.151], [2.337, 5.764, 5.882]], "Y": [[3.025, 2.025, 10.021], [7.042, 7.315, 7.898], [5.629, 9.832, 10.229], [7.09, 1.918, 4.712], [3.308, 4.69, 2.698], [4.987, 4.165, 6.793], [9.818, 8.852, 10.231], [8.68, 2.179, 0.259], [9.743, 9.615, 6.874], [0.554, 3.256, 4.482], [7.98, 5.301, 2.745]]}}, "run_times": ["a learned potential's quench at 7 K/ps in LAMMPS, 4 melts to a run, 4 runs (399 to 402 atoms): 4,473 to 4,693 s each on 4 vCPUs (AMD EPYC).", "a learned potential's quench of 6 small cells in LAMMPS (83 atoms): 190 s on 4 vCPUs (AMD EPYC).", "r²SCAN relaxation, 6 runs (78 to 83 atoms): 60 to 99 s each on 16 vCPUs (Intel Xeon).", "r²SCAN single point, 6 runs (78 to 83 atoms): 9 to 17 s each on 16 vCPUs (Intel Xeon).", "HSE06 single point, 6 runs (78 to 83 atoms): 19 to 35 s each on 16 vCPUs (Intel Xeon)."]}